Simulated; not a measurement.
{"formula": "Sc2Ir3Al9", "space_group": "C2/c", "property": "plasma frequency and Fermi velocity", "method": {"name": "r²SCAN", "program": "The DFT code and BoltzTraP2 26.3.1", "known_error": "In our tests on 28 metals, its plasma frequencies missed the measured ones by 13% in the median and were mostly too high, most of all in the magnets Fe and FeSn, at 1.7 and 2.6 times the measured."}, "notes": ["BoltzTraP2 interpolated the bands from 2646 irreducible k-points. The sums over the Fermi surface are at 300 K, without spin–orbit coupling. The plasma frequency is Drude's, unscreened. All electrons are taken to have one mean free path λ, which isn't calculated. Correlations that make electrons heavier are left out."], "values": {"plasma_frequency_eV": 3.32, "rms_fermi_velocity_1e5_m_per_s": 4.54, "resistivity_times_mean_free_path_1e-16_ohm_m2": 21.9, "lowest_plasma_frequency_eV": 2.24, "highest_plasma_frequency_eV": 3.81, "resistivity_times_mean_free_path_along_best_axis_1e-16_ohm_m2": 17.3, "resistivity_times_mean_free_path_along_worst_axis_1e-16_ohm_m2": 41.4}, "structure": {"cell": {"a": 12.896, "b": 7.428, "c": 10.215, "beta": 114.67}, "sites": [["Sc", "8f", 0.1687, 0.0833, 0.2497], ["Ir", "4c", 0.25, 0.25, 0], ["Ir", "8f", 0.0861, 0.2414, 0.5], ["Al", "4e", 0, 0.3675, 0.25], ["Al", "8f", 0.0583, 0.0818, 0.9243], ["Al", "8f", 0.1038, 0.4152, 0.0601], ["Al", "8f", 0.1061, 0.3129, 0.7481], ["Al", "8f", 0.2258, 0.4157, 0.426]], "relaxed_in": "r²SCAN", "starting_structure": "a guess, made by putting other elements into a known structure and scaling its cell"}, "ground_state": {"method": "r²SCAN", "program": "dft", "energy_above_hull_meV_per_atom": 0, "magnetic_order": "none"}, "notes_on_the_results": {"notes": ["The plasma frequency is 3.81 eV along b, 3.68 along a and 2.24 normal to the ab plane, with a root mean square of 3.32. On their own k-mesh, these sums have 0.33 states per eV and atom at the Fermi level.", "The resistivity times λ is 17.3 × 10⁻¹⁶ Ω m² along b, 18.1 along a and 41.4 normal to the ab plane, with a harmonic mean of 21.9."]}, "run_times": {"this_property": ["r²SCAN single point with band energies, 12 runs (28 atoms, 108 k-points): from 28 s (bands at 58 k-points) to 2.7 min (bands at 882 k-points) on 16 vCPUs (Intel Xeon), summing to 17 min.", "BoltzTraP2, band interpolation and Boltzmann transport, 5 runs (28 atoms, 8 bands): from 2 s (58 irreducible k-points) to 31 s (2,646 irreducible k-points) on 4 vCPUs (AMD EPYC), summing to 44 s.", "Together these used 4.5 vCPU-hours."]}}